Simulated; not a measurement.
{"series": "Wet etching of Ga(OH)₂(H₂O)–AsH₂ by H₃PO₄", "what_changes": "the number of explicit waters", "about": "These values are gathered from the members' own records, and the series may have further members that aren't given here. A pair of members is compared in the methods that have both. The methods disagree on it if two put it in opposite orders, each by more than any stated margin, and it's otherwise too close to tell if one is within that margin. Signs are counted likewise. A percentage is null where the mean size is within the margin. Agreement between methods doesn't show that they're right.", "quantities": [{"quantity": "the free-energy barrier at 25 °C, in kJ/mol, as the largest rise from the separate reactants, their complex or an intermediate", "methods_and_checks": ["Each cluster is a free molecule, whose name gives the bond that breaks after a dash, or as atoms 1 and 2 of its SMILES, and one step's rate isn't a film's etch rate. The functionals' values are def2-TZVPD single points by PySCF 2.15.1, in SMD water unless another continuum is named, on B3LYP-D4's structures, which a learned potential proposed, and with B3LYP-D4's vibrations. Any CCSD(T) is Psi4 1.11's DLPNO, with MP2's correction to the basis limit and ωB97M-V's solvation. The separate reactants are the cluster alone, and the etchant with its waters, each at 1 mol/L but for water, which is pure. Every method's barrier is along the path whose top is the lowest found by ωB97M-V, though it may start from a minimum beside that path, and every method's highest free energy is on that same path, which needn't be the lowest by the other methods. These calculations missed their check against measurements. ωB97M-V's barriers are 13 kJ/mol (17%) off on average for molecules in water, and order 49 of 53 clearly different pairs rightly, but its differences are about as far off as the measured ones are large. Against films' etch rates it's 27 kJ/mol (30%) off for Si, Ge and their compounds, and 44 (54%) too low for metals' oxides. It orders only 24 of 35 clear pairs of films rightly, and wrongly makes nitride faster than silica in dilute HF, and Ge slower than Si in H₂O₂.", "A metal starts with at most four neighbours here, fewer than it has in many solids, and so may react far more easily than its film. Its levels include its uptake of water, which is taken to be fast, so they aren't like for like with a nonmetal's. It can take up only the case's own few waters, which it shares with any second metal, so it may still have too few."], "members": [{"member": "no further water molecules", "note": "Binding first.", "ωB97M-V": 74.2, "PBE0-D3(BJ)": 63.1, "r²SCAN-D4": 60.9, "LC-ωPBE-D3(BJ)": 57.5, "ωB97M-V in C-PCM": 85.6}, {"member": "1 further water molecule", "note": "Binding first. Its record lists a doubt.", "ωB97M-V": 67.3, "PBE0-D3(BJ)": 56.4, "r²SCAN-D4": 52.8, "LC-ωPBE-D3(BJ)": 49.1, "ωB97M-V in C-PCM": 74.4}, {"member": "2 further water molecules", "note": "Binding first.", "ωB97M-V": 69.9, "PBE0-D3(BJ)": 57.7, "r²SCAN-D4": 54.9, "LC-ωPBE-D3(BJ)": 50.1, "ωB97M-V in C-PCM": 89.8}, {"member": "3 further water molecules", "note": "Binding first.", "ωB97M-V": 73.0, "PBE0-D3(BJ)": 61.7, "r²SCAN-D4": 58.8, "LC-ωPBE-D3(BJ)": 57.6, "ωB97M-V in C-PCM": 81.9}, {"member": "4 further water molecules", "note": "Binding first.", "ωB97M-V": 81.5, "PBE0-D3(BJ)": 70.7, "r²SCAN-D4": 67.6, "LC-ωPBE-D3(BJ)": 64.7, "ωB97M-V in C-PCM": 106.1}, {"member": "6 further water molecules", "note": "Binding first. Its record lists a doubt.", "ωB97M-V": 81.2, "PBE0-D3(BJ)": 73.5, "r²SCAN-D4": 67.1, "LC-ωPBE-D3(BJ)": 68.2, "ωB97M-V in C-PCM": 94.3}], "agreement": {"margin": 4.0, "all methods": {"on_each_member's_sign": {"agree": 6, "disagree": 0}, "on_each_pair's_order": {"agree": 10, "disagree": 2, "too_close_to_tell": 3}}, "PBE0-D3(BJ) against ωB97M-V": {"on_each_member's_sign": {"agree": 6, "disagree": 0}, "on_each_pair's_order": {"agree": 11, "disagree": 0, "too_close_to_tell": 4}, "mean_difference": -10.7, "mean_absolute_difference_as_percent_of_the_mean_size": 14.3, "mean_absolute_difference_in_changes_between_members_as_percent_of_their_mean_size": 22.8}, "r²SCAN-D4 against ωB97M-V": {"on_each_member's_sign": {"agree": 6, "disagree": 0}, "on_each_pair's_order": {"agree": 11, "disagree": 0, "too_close_to_tell": 4}, "mean_difference": -14.2, "mean_absolute_difference_as_percent_of_the_mean_size": 19.0, "mean_absolute_difference_in_changes_between_members_as_percent_of_their_mean_size": 9.8}, "LC-ωPBE-D3(BJ) against ωB97M-V": {"on_each_member's_sign": {"agree": 6, "disagree": 0}, "on_each_pair's_order": {"agree": 11, "disagree": 0, "too_close_to_tell": 4}, "mean_difference": -16.7, "mean_absolute_difference_as_percent_of_the_mean_size": 22.3, "mean_absolute_difference_in_changes_between_members_as_percent_of_their_mean_size": 40.1}, "ωB97M-V in C-PCM against ωB97M-V": {"on_each_member's_sign": {"agree": 6, "disagree": 0}, "on_each_pair's_order": {"agree": 10, "disagree": 1, "too_close_to_tell": 4}, "mean_difference": 14.2, "mean_absolute_difference_as_percent_of_the_mean_size": 19.0, "mean_absolute_difference_in_changes_between_members_as_percent_of_their_mean_size": 115.2}}}, {"quantity": "the path's highest free energy above the separate reactants at 25 °C, in kJ/mol", "methods_and_checks": ["Each cluster is a free molecule, whose name gives the bond that breaks after a dash, or as atoms 1 and 2 of its SMILES, and one step's rate isn't a film's etch rate. The functionals' values are def2-TZVPD single points by PySCF 2.15.1, in SMD water unless another continuum is named, on B3LYP-D4's structures, which a learned potential proposed, and with B3LYP-D4's vibrations. Any CCSD(T) is Psi4 1.11's DLPNO, with MP2's correction to the basis limit and ωB97M-V's solvation. The separate reactants are the cluster alone, and the etchant with its waters, each at 1 mol/L but for water, which is pure. Every method's barrier is along the path whose top is the lowest found by ωB97M-V, though it may start from a minimum beside that path, and every method's highest free energy is on that same path, which needn't be the lowest by the other methods. These calculations missed their check against measurements. ωB97M-V's barriers are 13 kJ/mol (17%) off on average for molecules in water, and order 49 of 53 clearly different pairs rightly, but its differences are about as far off as the measured ones are large. Against films' etch rates it's 27 kJ/mol (30%) off for Si, Ge and their compounds, and 44 (54%) too low for metals' oxides. It orders only 24 of 35 clear pairs of films rightly, and wrongly makes nitride faster than silica in dilute HF, and Ge slower than Si in H₂O₂.", "A metal starts with at most four neighbours here, fewer than it has in many solids, and so may react far more easily than its film. Its levels include its uptake of water, which is taken to be fast, so they aren't like for like with a nonmetal's. It can take up only the case's own few waters, which it shares with any second metal, so it may still have too few."], "members": [{"member": "no further water molecules", "ωB97M-V": 25.8, "PBE0-D3(BJ)": 4.9, "r²SCAN-D4": 3.4, "LC-ωPBE-D3(BJ)": 6.5, "ωB97M-V in C-PCM": 31.8}, {"member": "1 further water molecule", "ωB97M-V": 30.2, "PBE0-D3(BJ)": 9.8, "r²SCAN-D4": 7.4, "LC-ωPBE-D3(BJ)": 11.5, "ωB97M-V in C-PCM": 36.6}, {"member": "2 further water molecules", "ωB97M-V": 41.0, "PBE0-D3(BJ)": 19.4, "r²SCAN-D4": 16.9, "LC-ωPBE-D3(BJ)": 22.2, "ωB97M-V in C-PCM": 57.3}, {"member": "3 further water molecules", "ωB97M-V": 37.5, "PBE0-D3(BJ)": 16.7, "r²SCAN-D4": 13.0, "LC-ωPBE-D3(BJ)": 20.7, "ωB97M-V in C-PCM": 36.2}, {"member": "4 further water molecules", "ωB97M-V": 47.0, "PBE0-D3(BJ)": 25.6, "r²SCAN-D4": 22.9, "LC-ωPBE-D3(BJ)": 28.1, "ωB97M-V in C-PCM": 61.6}, {"member": "6 further water molecules", "ωB97M-V": 45.4, "PBE0-D3(BJ)": 29.6, "r²SCAN-D4": 23.4, "LC-ωPBE-D3(BJ)": 30.7, "ωB97M-V in C-PCM": 56.9}], "agreement": {"margin": 4.0, "all methods": {"on_each_member's_sign": {"agree": 5, "disagree": 0, "too_close_to_tell": 1}, "on_each_pair's_order": {"agree": 10, "disagree": 0, "too_close_to_tell": 5}}, "PBE0-D3(BJ) against ωB97M-V": {"on_each_member's_sign": {"agree": 6, "disagree": 0}, "on_each_pair's_order": {"agree": 13, "disagree": 0, "too_close_to_tell": 2}, "mean_difference": -20.1, "mean_absolute_difference_as_percent_of_the_mean_size": 53.3, "mean_absolute_difference_in_changes_between_members_as_percent_of_their_mean_size": 20.7}, "r²SCAN-D4 against ωB97M-V": {"on_each_member's_sign": {"agree": 5, "disagree": 0, "too_close_to_tell": 1}, "on_each_pair's_order": {"agree": 12, "disagree": 0, "too_close_to_tell": 3}, "mean_difference": -23.3, "mean_absolute_difference_as_percent_of_the_mean_size": 61.7, "mean_absolute_difference_in_changes_between_members_as_percent_of_their_mean_size": 12.2}, "LC-ωPBE-D3(BJ) against ωB97M-V": {"on_each_member's_sign": {"agree": 6, "disagree": 0}, "on_each_pair's_order": {"agree": 13, "disagree": 0, "too_close_to_tell": 2}, "mean_difference": -17.9, "mean_absolute_difference_as_percent_of_the_mean_size": 47.2, "mean_absolute_difference_in_changes_between_members_as_percent_of_their_mean_size": 19.0}, "ωB97M-V in C-PCM against ωB97M-V": {"on_each_member's_sign": {"agree": 6, "disagree": 0}, "on_each_pair's_order": {"agree": 11, "disagree": 0, "too_close_to_tell": 4}, "mean_difference": 8.92, "mean_absolute_difference_as_percent_of_the_mean_size": 24.7, "mean_absolute_difference_in_changes_between_members_as_percent_of_their_mean_size": 76.7}}}]}